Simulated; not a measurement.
{"material": "I4/mmm Rb₂CaH₄(001) on Cm B₄C(010)", "family": "junctions of semiconductors and insulators", "design": {"substrate": "B4C", "film": "Rb2CaH4", "fit": 1}, "method": "One abrupt interface between two stoichiometric slabs in vacuum, at 0 K, with the film strained to the substrate. Indices are on the axes of each space group's standard setting. Each crystal was relaxed beforehand in r²SCAN+rVV10 in VASP. The learned potential PET-MAD ranked its faces and endings, and with D3 chose the arrangement, and but for magnetic metals and some other magnets set the film's thinning and inner displacements and each slab's far face, which DFT holds as they are. r²SCAN+rVV10 in our DFT code (PAW, 480 eV, dipole correction) relaxed up to 6 Å on each side of the interface, and the same atoms of each slab alone, for up to three pairs of endings. The values are those of the pair with the highest work of separation less the cost of its two cuts, which is the potential's less what the bare slabs gain in DFT. Band edges are those of the unstrained bulk crystals in HSE06, plus any spin–orbit shift from r²SCAN in VASP, lined up by the atoms' potentials in each slab's middle, and followed to the interface along any field there.", "check_against_measurements": {"summary": "The valence offsets were compared with published measurements on 103 pairs, whatever face was measured, and the conduction offsets on 40, many of them derived from measured gaps. They were 0.91 and 0.93 eV off (root mean square). Half of the valence offsets were within 0.38 eV, but 19 missed by over 1 eV, and the worst by 3.9 eV. Sorted afterwards, those with a face that is said to be made neutral by a partly filled plane, or with a warning of a field, did no better than predicting no change, and those with a gap of over 6 eV were about 1.2 eV off. The work and the dipole are unchecked. About a fifth of the library was added after this comparison: most of its magnets, ordered alloys and semimetals, every crystal of over 24 atoms, and those with Pr, Nd or a noble gas.", "properties": {"valence offset": {"bar": "missed, with a mean error in a change of 0.92 eV, against a bar of 0.35 and 1.76 for predicting no change", "least_change_taken_as_resolved": "0.95 eV"}, "conduction offset": {"bar": "missed, with a mean error in a change of 0.70 eV, against a bar of 0.35 and 1.42 for predicting no change", "least_change_taken_as_resolved": "0.95 eV"}}}, "known_limit": "Our DFT code often warns that a k-mesh, which is shifted off Γ, lacks the crystal's symmetry. For 107 bulk crystals with that warning, the HSE06 gaps were within 0.1 eV of VASP's. Its effect on the slabs is untested.", "warnings": ["B₄C is a small ordered cell, which stands for a crystal whose mixed atoms are usually disordered. Its gap and band edges may differ from a random one's by a few tenths of an eV.", "Real boron carbide's gap is much narrower than any ordered cell's.", "Nothing tests how far the two crystals would react in time, or whether this interface could be grown. Other faces, endings or oxygen contents can give very different values."], "caution": "Some of these results are doubtful; see the notes after them.", "substrate": {"formula": "B4C", "space_group": "Cm", "lattice_lengths_A": [8.747, 5.592, 5.041], "face": "(010)", "cells_in_the_ending": 1, "outer_planes_before_relaxing": "B, B₂ at 0.5 Å, B at 1.0 Å, B₄C₃ at 1.9 Å (the cut goes through a plane of B₂, and leaves it partly filled, with B)", "on_the_relaxed_bare_face": "each element's outermost atom lies at a depth of 0.0 Å for B and 1.5 Å for C", "hse06_gap_eV": 3.78, "r2scan_rvv10_gap_without_spin_orbit_coupling_eV": 3.19, "spin_orbit_coupling_included": false, "bare_ionisation_energy_eV": 6.12, "bare_electron_affinity_eV": 2.33}, "film": {"formula": "Rb2CaH4", "space_group": "I4/mmm", "lattice_lengths_A": [4.459, 4.459, 14.713], "face": "(001)", "cells_in_the_ending": 1, "outer_planes_before_relaxing": "RbH, CaH₂ at 2.3 Å", "on_the_relaxed_bare_face": "each element's outermost atom lies at a depth of 0.0 Å for H, 0.1 Å for Rb and 2.3 Å for Ca", "note": "The lattice lengths are the unstrained crystal's, and the bare levels the strained film's.", "hse06_gap_eV": 4.43, "r2scan_rvv10_gap_without_spin_orbit_coupling_eV": 3.72, "spin_orbit_coupling_included": true, "bare_ionisation_energy_eV": 4.72, "bare_electron_affinity_eV": 0.3}, "fit": "4 cells of Rb₂CaH₄(001) on 2 of B₄C(010), with [100] along [100], in 77.3 Å² and 264 atoms; the film is strained by +1.4% and −4.1% in the plane and +0.6% along its normal", "values": {"valence_offset_eV": -1.55, "conduction_offset_eV": -0.91, "work_of_separation_J_per_m2": 0.73, "shortest_distance_across_A": 1.23, "interface_dipole_eV": -2.94, "alignment": "staggered (type II), with the lower conduction edge in Rb₂CaH₄ and the higher valence edge in B₄C"}, "standard_errors": {}, "definitions": {"valence_offset_eV": "The film's valence edge less the substrate's.", "conduction_offset_eV": "The film's conduction edge less the substrate's.", "work_of_separation_J_per_m2": "The energy to part the interface into two relaxed slabs, with the film still strained.", "shortest_distance_across_A": "The shortest distance between an atom of the substrate and one of the film.", "interface_dipole_eV": "How far joining raises the film's levels against the substrate's, from where a common vacuum level puts them."}, "search": ["the learned potential PET-MAD, with D3's dispersion, relaxed 32 placings of 2 pairs of endings, and has a work of separation of 1.05 J/m² for this one", "B₄C ends, before relaxing and in one cell of its face, in B, B₂ at 0.5 Å, B at 1.0 Å, B₄C₃ at 1.9 Å (the cut goes through a plane of B₂, and leaves it partly filled, with B)", "Rb₂CaH₄ ends, before relaxing and in one cell of its face, in RbH, CaH₂ at 2.3 Å"], "other_endings": ["in the same DFT with B₄C ending in B₂, B₂ at 0.5 Å, B₄C₃ at 1.4 Å, B₂ at 2.3 Å, which ranks 0.23 J/m² behind: valence offset −0.61 eV, conduction offset +0.03 eV, dipole −1.95 eV and work of separation 0.85 J/m², with a bare ionisation energy of 6.06 eV for B₄C and H–B nearest across (its joined cell's furthest atom, of H, moved 1.87 Å; less sure, for next to no gap in the joined cell, states deep in a bare slab's gap, a rearranged joined cell and the start of a reaction or of mixing)"], "bonding": "shortest distance across 1.23 Å (H–B, the film's atom first); contacts within 1.17 times their covalent radii and 0.7 Å of both atoms' shortest: H–B 2.6 per nm² at 1.23–1.28 Å, Rb–B 15.5 per nm² at 3.05–3.54 Å, Rb–C 2.6 per nm² at 3.34 Å", "structure": {"cell_A": [[-4.211, 7.666, 0.0], [-5.872, -7.666, 0.0], [0.0, 0.0, 51.84]], "symbols": "B B B B B B B B C C C B B B B B B B B B B B B C C C B B B B B B B B B B B B C C C B B B B B B B B B B B B C C C B B B B B B B B B B B B C C C B B B B B B B B B B B B C C C B B B B B B B B B B B B C C C B B B B B B B B B B B B C C C B B B B B B B B B B B B C C C B B B B B B B B B B B B C C C B B B B B B B B B B B B C C C B B B B B B B B B B B B C C C B B B B H Rb Ca H H Rb H H Rb Ca H H Rb H H Rb Ca H H Rb H H Rb Ca H H Rb H H Rb Ca H H Rb H H Rb Ca H H Rb H H Rb Ca H H Rb H H Rb Ca H H Rb H H Rb Ca H H Rb H H Rb Ca H H Rb H H Rb Ca H H Rb H H Rb Ca H H Rb H", "substrate_atoms": 180, "positions_from_the_learned_potential_A": [[-3.11, 0.16, 6.78], [-3.4, 1.67, 7.03], [-9.61, 0.52, 7.41], [-7.97, -1.32, 7.52], [-8.01, -3.77, 8.33], [-5.48, -2.45, 8.44], [-6.44, -1.01, 8.32], [-2.0, 1.21, 7.87], [-2.99, 5.29, 8.32], [-0.73, 0.47, 8.26], [-2.81, 2.49, 8.17], [-7.95, -1.13, 9.27], [-6.48, -3.64, 9.2], [-5.86, -6.65, 9.62], [-3.48, 1.95, 9.61], [-6.48, -1.93, 9.79], [-7.95, -2.82, 9.78], [-3.51, 0.2, 10.16], [-5.86, -4.94, 10.14], [-5.05, 0.01, 11.07], [-2.5, 1.42, 11.05], [-3.47, 2.93, 11.06], [-3.88, 5.31, 11.11], [-0.86, 1.49, 11.05], [-2.81, 4.37, 11.1], [-5.76, -1.38, 11.1], [-5.84, -4.93, 11.96], [-3.51, 0.19, 11.97], [-7.94, -2.82, 12.42], [-6.44, -1.91, 12.44], [-3.51, 1.92, 12.49], [-5.83, -6.65, 12.5], [-6.45, -3.64, 12.95], [-7.95, -1.1, 12.96], [-2.11, 3.83, 13.86], [-5.44, -2.41, 13.86], [-6.41, -0.89, 13.86], [-1.78, 1.49, 13.86], [-2.96, 5.34, 13.86], [-0.69, 0.56, 13.86], [-2.85, 2.44, 13.86], [-7.95, -1.1, 14.76], [-6.45, -3.64, 14.77], [-5.83, -6.65, 15.22], [-3.51, 1.92, 15.23], [-6.44, -1.91, 15.28], [-7.94, -2.82, 15.3], [-3.51, 0.19, 15.75], [-5.84, -4.93, 15.76], [-5.04, -0.0, 16.66], [-2.51, 1.42, 16.66], [-3.47, 2.94, 16.66], [-3.89, 5.32, 16.66], [-0.86, 1.51, 16.66], [-2.8, 4.39, 16.66], [-5.78, -1.4, 16.66], [-5.84, -4.93, 17.56], [-3.51, 0.19, 17.56], [-7.94, -2.82, 18.02], [-6.44, -1.91, 18.03], [-3.51, 1.92, 18.08], [-5.83, -6.65, 18.09], [-6.45, -3.64, 18.54], [-7.95, -1.1, 18.55], [-7.98, -3.82, 19.45], [-5.43, -2.4, 19.47], [-6.41, -0.9, 19.44], [-1.77, 1.47, 19.4], [-2.97, 5.32, 19.47], [-0.7, 0.53, 19.42], [-2.82, 2.44, 19.42], [-7.96, -1.1, 20.38], [-6.45, -3.6, 20.33], [-5.86, -6.63, 20.76], [-3.54, 1.89, 20.73], [-6.41, -1.89, 20.88], [-7.94, -2.82, 20.9], [-3.54, 0.17, 21.33], [-5.86, -4.9, 21.26], [-5.07, 0.0, 22.14], [-2.56, 1.37, 22.09], [-3.5, 2.84, 22.19], [-3.92, 5.06, 22.75], [-0.91, 1.41, 22.23], [-2.68, 4.25, 22.29], [-5.72, -1.44, 22.33], [-6.02, -4.99, 22.95], [-7.21, -3.62, 23.07], [-6.31, -2.23, 23.48], [-5.83, -3.68, 24.1], [-8.15, 0.16, 6.78], [-8.44, 1.67, 7.03], [-4.57, 0.52, 7.41], [-2.93, -1.32, 7.52], [-2.97, -3.77, 8.33], [-4.65, 5.21, 8.44], [-1.4, -1.01, 8.32], [-7.04, 1.21, 7.87], [-3.82, -2.38, 8.32], [-5.77, 0.47, 8.26], [-7.85, 2.49, 8.17], [-2.91, -1.13, 9.27], [-5.65, 4.03, 9.2], [-5.03, 1.01, 9.62], [-8.52, 1.95, 9.61], [-5.65, 5.74, 9.79], [-2.91, -2.82, 9.78], [-8.55, 0.2, 10.16], [-5.03, 2.73, 10.14], [-5.88, -7.65, 11.07], [-7.54, 1.42, 11.05], [-4.3, -4.74, 11.06], [-4.71, -2.36, 11.11], [-5.9, 1.49, 11.05], [-3.64, -3.3, 11.1], [-4.93, 6.28, 11.1], [-5.01, 2.73, 11.96], [-8.55, 0.19, 11.97], [-2.9, -2.82, 12.42], [-5.61, 5.76, 12.44], [-8.55, 1.92, 12.49], [-5.0, 1.02, 12.5], [-5.62, 4.02, 12.95], [-2.91, -1.1, 12.96], [-7.15, 3.83, 13.86], [-4.61, 5.25, 13.86], [-1.37, -0.89, 13.86], [-6.82, 1.49, 13.86], [-3.79, -2.33, 13.86], [-5.73, 0.56, 13.86], [-7.89, 2.44, 13.86], [-2.91, -1.1, 14.76], [-5.62, 4.02, 14.77], [-5.0, 1.02, 15.22], [-8.55, 1.92, 15.23], [-5.61, 5.76, 15.28], [-2.9, -2.82, 15.3], [-8.55, 0.19, 15.75], [-5.01, 2.73, 15.76], [-4.21, 7.66, 16.66], [-7.55, 1.42, 16.66], [-4.3, -4.73, 16.66], [-4.72, -2.35, 16.66], [-5.9, 1.51, 16.66], [-3.63, -3.28, 16.66], [-4.95, 6.27, 16.66], [-5.01, 2.73, 17.56], [-8.55, 0.19, 17.56], [-2.9, -2.82, 18.02], [-5.61, 5.76, 18.03], [-8.55, 1.92, 18.08], [-5.0, 1.02, 18.09], [-5.62, 4.02, 18.54], [-2.91, -1.1, 18.55], [-2.95, -3.82, 19.45], [-4.6, 5.25, 19.47], [-1.36, -0.92, 19.47], [-6.83, 1.48, 19.43], [-3.79, -2.34, 19.47], [-5.75, 0.54, 19.4], [-7.88, 2.45, 19.43], [-2.9, -1.12, 20.39], [-5.61, 4.02, 20.34], [-5.01, 1.0, 20.73], [-4.4, -5.73, 20.75], [-5.55, 5.75, 20.92], [-2.9, -2.83, 20.91], [-8.6, 0.21, 21.32], [-4.99, 2.69, 21.2], [-0.05, 0.02, 22.16], [-7.58, 1.38, 22.07], [-4.35, -4.83, 22.26], [-4.81, -2.7, 22.85], [-5.93, 1.42, 22.19], [-3.55, -3.38, 22.32], [-4.82, 6.23, 22.35], [-5.15, 2.61, 22.92], [-6.44, 4.25, 23.05], [-5.43, 5.57, 23.71], [-5.06, 3.96, 23.79], [-3.73, 1.8, 45.06], [-6.78, 2.76, 44.98], [-5.62, -3.94, 42.76], [-3.63, -2.99, 42.75], [-4.57, -5.86, 42.74], [-6.79, 2.77, 40.58], [-5.62, -3.94, 40.46], [-6.78, 2.77, 37.68], [-3.74, 1.81, 37.56], [-6.79, 2.77, 35.37], [-4.57, -5.86, 35.37], [-3.63, -2.98, 35.37], [-5.62, -3.94, 33.17], [-6.78, 2.77, 33.06], [-3.73, 1.81, 30.27], [-6.78, 2.76, 30.16], [-3.71, 1.82, 27.98], [-5.75, 0.87, 27.98], [-4.75, 3.76, 28.07], [-7.26, 2.39, 25.36], [-5.65, -3.92, 25.29], [-1.62, -2.03, 45.06], [-4.68, -1.07, 44.98], [-7.73, -0.11, 42.76], [-5.73, 0.84, 42.75], [-6.68, -2.03, 42.74], [-4.68, -1.07, 40.58], [-7.72, -0.11, 40.46], [-4.68, -1.07, 37.68], [-1.63, -2.03, 37.56], [-4.68, -1.07, 35.37], [-6.67, -2.03, 35.37], [-5.74, 0.85, 35.37], [-7.73, -0.11, 33.17], [-4.68, -1.07, 33.06], [-1.63, -2.03, 30.27], [-4.68, -1.07, 30.16], [-1.66, -2.05, 28.04], [-3.62, -3.01, 27.64], [-2.71, -0.16, 28.05], [-4.73, -0.55, 25.41], [-7.73, -0.29, 25.75], [-7.72, -0.12, 45.06], [-0.69, 0.84, 44.98], [-3.74, 1.81, 42.76], [-1.74, 2.76, 42.75], [-2.69, -0.11, 42.74], [-0.69, 0.85, 40.58], [-3.74, 1.81, 40.46], [-0.69, 0.85, 37.68], [-7.73, -0.11, 37.56], [-0.69, 0.85, 35.37], [-2.68, -0.11, 35.37], [-1.75, 2.76, 35.37], [-3.74, 1.81, 33.17], [-0.69, 0.85, 33.06], [-7.72, -0.11, 30.27], [-0.69, 0.85, 30.16], [-7.75, -0.13, 27.95], [-3.92, 6.6, 27.94], [-4.63, -5.85, 27.85], [-0.74, 0.92, 25.45], [-3.38, 1.77, 25.86], [-5.61, -3.95, 45.06], [-2.8, 4.68, 44.98], [-1.63, -2.03, 42.76], [-3.85, 6.59, 42.75], [-4.79, 3.72, 42.74], [-2.8, 4.68, 40.58], [-1.63, -2.02, 40.46], [-2.79, 4.68, 37.68], [-5.62, -3.94, 37.56], [-2.8, 4.68, 35.37], [-4.79, 3.72, 35.37], [-3.85, 6.6, 35.37], [-1.63, -2.03, 33.17], [-2.79, 4.68, 33.06], [-5.62, -3.94, 30.27], [-2.8, 4.68, 30.16], [-5.61, -3.91, 28.06], [-1.69, 2.79, 28.06], [-6.69, -2.05, 28.08], [-2.8, 4.63, 25.81], [-1.43, -1.46, 24.72]], "relaxed_positions_A": [[-3.11, 0.16, 6.78], [-3.4, 1.67, 7.03], [-9.61, 0.52, 7.41], [-7.97, -1.32, 7.52], [-8.01, -3.77, 8.33], [-5.48, -2.45, 8.44], [-6.44, -1.01, 8.32], [-2.0, 1.21, 7.87], [-2.99, 5.29, 8.32], [-0.73, 0.47, 8.26], [-2.81, 2.49, 8.17], [-7.95, -1.13, 9.27], [-6.48, -3.64, 9.2], [-5.86, -6.65, 9.62], [-3.48, 1.95, 9.61], [-6.48, -1.93, 9.79], [-7.95, -2.82, 9.78], [-3.51, 0.2, 10.16], [-5.86, -4.94, 10.14], [-5.05, 0.01, 11.07], [-2.5, 1.42, 11.05], [-3.47, 2.93, 11.06], [-3.88, 5.31, 11.11], [-0.86, 1.49, 11.05], [-2.81, 4.37, 11.1], [-5.76, -1.38, 11.1], [-5.84, -4.93, 11.96], [-3.51, 0.19, 11.97], [-7.94, -2.82, 12.42], [-6.44, -1.91, 12.44], [-3.51, 1.92, 12.49], [-5.83, -6.65, 12.5], [-6.45, -3.64, 12.95], [-7.95, -1.1, 12.96], [-2.11, 3.83, 13.86], [-5.44, -2.41, 13.86], [-6.41, -0.89, 13.86], [-1.78, 1.49, 13.86], [-2.96, 5.34, 13.86], [-0.69, 0.56, 13.86], [-2.85, 2.44, 13.86], [-7.95, -1.1, 14.76], [-6.45, -3.64, 14.77], [-5.83, -6.65, 15.22], [-3.51, 1.92, 15.23], [-6.44, -1.91, 15.28], [-7.94, -2.82, 15.3], [-3.51, 0.19, 15.75], [-5.84, -4.93, 15.76], [-5.04, -0.0, 16.66], [-2.51, 1.42, 16.66], [-3.47, 2.94, 16.66], [-3.89, 5.32, 16.66], [-0.86, 1.51, 16.66], [-2.8, 4.39, 16.66], [-5.78, -1.4, 16.66], [-5.84, -4.93, 17.56], [-3.51, 0.19, 17.56], [-7.94, -2.82, 18.02], [-6.44, -1.91, 18.03], [-3.51, 1.92, 18.08], [-5.83, -6.65, 18.09], [-6.45, -3.64, 18.54], [-7.95, -1.1, 18.55], [-7.98, -3.82, 19.46], [-5.44, -2.4, 19.47], [-6.42, -0.9, 19.45], [-1.81, 1.47, 19.42], [-2.96, 5.34, 19.47], [-0.72, 0.54, 19.41], [-2.84, 2.46, 19.43], [-7.96, -1.11, 20.37], [-6.45, -3.61, 20.35], [-5.86, -6.64, 20.73], [-3.54, 1.89, 20.74], [-6.41, -1.88, 20.9], [-7.96, -2.81, 20.92], [-3.54, 0.18, 21.31], [-5.84, -4.93, 21.25], [-5.08, 0.02, 22.17], [-2.56, 1.38, 22.13], [-3.52, 2.83, 22.24], [-3.97, 5.04, 22.81], [-0.91, 1.45, 22.18], [-2.72, 4.29, 22.32], [-5.71, -1.42, 22.32], [-5.93, -5.05, 22.96], [-7.33, -3.55, 23.21], [-6.3, -2.29, 23.41], [-5.96, -3.7, 24.15], [-8.15, 0.16, 6.78], [-8.44, 1.67, 7.03], [-4.57, 0.52, 7.41], [-2.93, -1.32, 7.52], [-2.97, -3.77, 8.33], [-4.65, 5.21, 8.44], [-1.4, -1.01, 8.32], [-7.04, 1.21, 7.87], [-3.82, -2.38, 8.32], [-5.77, 0.47, 8.26], [-7.85, 2.49, 8.17], [-2.91, -1.13, 9.27], [-5.65, 4.03, 9.2], [-5.03, 1.01, 9.62], [-8.52, 1.95, 9.61], [-5.65, 5.74, 9.79], [-2.91, -2.82, 9.78], [-8.55, 0.2, 10.16], [-5.03, 2.73, 10.14], [-5.88, -7.65, 11.07], [-7.54, 1.42, 11.05], [-4.3, -4.74, 11.06], [-4.71, -2.36, 11.11], [-5.9, 1.49, 11.05], [-3.64, -3.3, 11.1], [-4.93, 6.28, 11.1], [-5.01, 2.73, 11.96], [-8.55, 0.19, 11.97], [-2.9, -2.82, 12.42], [-5.61, 5.76, 12.44], [-8.55, 1.92, 12.49], [-5.0, 1.02, 12.5], [-5.62, 4.02, 12.95], [-2.91, -1.1, 12.96], [-7.15, 3.83, 13.86], [-4.61, 5.25, 13.86], [-1.37, -0.89, 13.86], [-6.82, 1.49, 13.86], [-3.79, -2.33, 13.86], [-5.73, 0.56, 13.86], [-7.89, 2.44, 13.86], [-2.91, -1.1, 14.76], [-5.62, 4.02, 14.77], [-5.0, 1.02, 15.22], [-8.55, 1.92, 15.23], [-5.61, 5.76, 15.28], [-2.9, -2.82, 15.3], [-8.55, 0.19, 15.75], [-5.01, 2.73, 15.76], [-4.21, 7.66, 16.66], [-7.55, 1.42, 16.66], [-4.3, -4.73, 16.66], [-4.72, -2.35, 16.66], [-5.9, 1.51, 16.66], [-3.63, -3.28, 16.66], [-4.95, 6.27, 16.66], [-5.01, 2.73, 17.56], [-8.55, 0.19, 17.56], [-2.9, -2.82, 18.02], [-5.61, 5.76, 18.03], [-8.55, 1.92, 18.08], [-5.0, 1.02, 18.09], [-5.62, 4.02, 18.54], [-2.91, -1.1, 18.55], [-2.94, -3.82, 19.46], [-4.61, 5.26, 19.47], [-1.37, -0.91, 19.47], [-6.84, 1.47, 19.42], [-3.79, -2.33, 19.48], [-5.76, 0.54, 19.41], [-7.88, 2.46, 19.44], [-2.9, -1.12, 20.39], [-5.61, 4.03, 20.35], [-5.0, 0.99, 20.72], [-4.38, -5.75, 20.75], [-5.56, 5.76, 20.93], [-2.91, -2.82, 20.93], [-8.6, 0.2, 21.29], [-4.97, 2.7, 21.19], [-0.03, 0.03, 22.17], [-7.59, 1.35, 22.08], [-4.35, -4.83, 22.23], [-4.79, -2.65, 22.91], [-5.96, 1.42, 22.21], [-3.55, -3.37, 22.37], [-4.85, 6.26, 22.38], [-5.2, 2.68, 22.91], [-6.44, 4.2, 23.13], [-5.39, 5.61, 23.74], [-5.06, 3.98, 23.85], [-3.78, 1.8, 45.12], [-6.84, 2.76, 45.04], [-5.68, -3.94, 42.82], [-3.68, -2.99, 42.81], [-4.63, -5.86, 42.8], [-6.84, 2.77, 40.63], [-5.67, -3.94, 40.52], [-6.84, 2.77, 37.74], [-3.79, 1.81, 37.62], [-6.84, 2.77, 35.43], [-4.62, -5.86, 35.43], [-3.69, -2.98, 35.43], [-5.68, -3.94, 33.23], [-6.84, 2.77, 33.12], [-3.79, 1.81, 30.33], [-6.84, 2.77, 30.22], [-3.78, 1.81, 28.05], [-5.82, 0.88, 28.02], [-4.8, 3.77, 28.14], [-7.32, 2.38, 25.41], [-5.61, -3.98, 25.35], [-1.68, -2.03, 45.12], [-4.73, -1.07, 45.04], [-7.78, -0.11, 42.82], [-5.79, 0.85, 42.81], [-6.73, -2.03, 42.8], [-4.73, -1.07, 40.63], [-7.78, -0.11, 40.52], [-4.73, -1.07, 37.74], [-1.69, -2.03, 37.62], [-4.73, -1.07, 35.43], [-6.73, -2.03, 35.43], [-5.79, 0.85, 35.43], [-7.78, -0.11, 33.23], [-4.73, -1.07, 33.12], [-1.68, -2.02, 30.33], [-4.73, -1.07, 30.22], [-1.71, -2.05, 28.08], [-3.67, -3.01, 27.72], [-2.77, -0.16, 28.09], [-4.78, -0.53, 25.41], [-7.8, -0.26, 25.83], [-7.77, -0.12, 45.12], [-0.75, 0.84, 45.04], [-3.79, 1.81, 42.82], [-1.8, 2.76, 42.81], [-2.74, -0.11, 42.8], [-0.75, 0.85, 40.63], [-3.79, 1.81, 40.52], [-0.74, 0.85, 37.74], [-7.78, -0.11, 37.62], [-0.75, 0.85, 35.43], [-2.74, -0.11, 35.43], [-1.8, 2.77, 35.43], [-3.79, 1.81, 33.23], [-0.74, 0.85, 33.12], [-7.78, -0.11, 30.33], [-0.75, 0.85, 30.22], [-7.81, -0.12, 28.02], [-3.98, 6.6, 28.0], [-4.68, -5.84, 27.94], [-0.82, 1.0, 25.49], [-3.43, 1.77, 25.93], [-5.67, -3.95, 45.12], [-2.85, 4.68, 45.04], [-1.69, -2.02, 42.82], [-3.9, 6.6, 42.81], [-4.85, 3.72, 42.8], [-2.85, 4.68, 40.63], [-1.68, -2.02, 40.52], [-2.85, 4.68, 37.74], [-5.68, -3.94, 37.62], [-2.85, 4.68, 35.43], [-4.84, 3.72, 35.43], [-3.91, 6.6, 35.43], [-1.69, -2.02, 33.23], [-2.85, 4.68, 33.12], [-5.67, -3.94, 30.33], [-2.85, 4.68, 30.22], [-5.67, -3.91, 28.07], [-1.76, 2.8, 28.11], [-6.75, -2.04, 28.13], [-2.88, 4.65, 25.94], [-1.22, -1.44, 24.8]], "largest_force_eV_per_A": 0.077}, "notes_on_the_results": {"warnings": ["Alone, the slab of B₄C has states deep in its gap, as a face that isn't fully reconstructed does. Its bare levels, the dipole and the work may therefore be far from a real surface's, and so may the line-up where the crystals hardly bond.", "The crystals have begun to react or mix, and the values include that. These atoms have lost at least half of their shortest bonds to their own crystal, and are bonded to the other: 1 H of Rb₂CaH₄ (from Ca to B)."]}, "run_times": ["structure search with the learned potential PET-MAD and D3 (264 atoms): 1,226 s on 16 vCPUs (AMD EPYC).", "r²SCAN+rVV10 potentials and edges of a bulk crystal in our DFT code, 2 runs (7 to 15 atoms): 5 to 9 s each on 16 vCPUs (AMD EPYC).", "HSE06 band edges of a bulk crystal in our DFT code, 2 runs (7 to 15 atoms): 6 to 9 s each on 16 vCPUs (AMD EPYC, Intel Xeon).", "r²SCAN+rVV10 relaxation of a slab in our DFT code, 5 runs (84 to 264 atoms): 84 to 995 s each on 16 vCPUs (Intel Xeon).", "r²SCAN+rVV10 single point of a slab in our DFT code, 5 runs (84 to 264 atoms): 54 to 376 s each on 16 vCPUs (Intel Xeon)."]}